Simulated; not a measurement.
{"formula": "Mg3Ir2Ga7", "space_group": "C2/c", "property": "plasma frequency and Fermi velocity", "method": {"name": "r²SCAN", "program": "The DFT code and BoltzTraP2 26.3.1", "known_error": "In our tests on 28 metals, its plasma frequencies missed the measured ones by 13% in the median and were mostly too high, most of all in the magnets Fe and FeSn, at 1.7 and 2.6 times the measured."}, "notes": ["BoltzTraP2 interpolated the bands from 2858 irreducible k-points. The sums over the Fermi surface are at 300 K, without spin–orbit coupling. The plasma frequency is Drude's, unscreened. All electrons are taken to have one mean free path λ, which isn't calculated. Correlations that make electrons heavier are left out."], "structure": {"cell": {"a": 9.2, "b": 9.512, "c": 9.592, "beta": 93.37}, "sites": [["Mg", "4e", 0, 0.1419, 0.25], ["Mg", "8f", 0.1888, 0.4463, 0.3052], ["Ir", "8f", 0.2453, 0.2757, 0.8503], ["Ga", "4e", 0, 0.7782, 0.25], ["Ga", "8f", 0.0576, 0.3716, 0.0165], ["Ga", "8f", 0.1233, 0.0589, 0.9738], ["Ga", "8f", 0.2233, 0.3361, 0.5951]], "relaxed_in": "r²SCAN", "starting_structure": "a guess, made by putting other elements into another crystal's structure, and relaxing or resizing it with learned potentials"}, "values": {"plasma_frequency_eV": 3.22, "rms_fermi_velocity_1e5_m_per_s": 4.42, "resistivity_times_mean_free_path_1e-16_ohm_m2": 22.8, "lowest_plasma_frequency_eV": 2.0, "highest_plasma_frequency_eV": 3.87, "resistivity_times_mean_free_path_along_best_axis_1e-16_ohm_m2": 16.8, "resistivity_times_mean_free_path_along_worst_axis_1e-16_ohm_m2": 49.9}, "ground_state": {"method": "r²SCAN", "program": "dft", "energy_above_hull_meV_per_atom": 6, "magnetic_order": "none"}, "notes_on_the_results": {"notes": ["The plasma frequency is 3.87 eV at 2° from a, 3.48 along b and 2.00 at 2° from the normal to the ab plane, with a root mean square of 3.22. On their own k-mesh, these sums have 0.35 states per eV and atom at the Fermi level.", "The resistivity times λ is 16.8 × 10⁻¹⁶ Ω m² at 2° from a, 19.2 along b and 49.9 at 2° from the normal to the ab plane, with a harmonic mean of 22.8."]}, "run_times": {"this_property": ["r²SCAN single point with band energies, 11 runs (24 atoms, 108 k-points): from 30 s (bands at 141 k-points) to 2.6 min (bands at 1,062 k-points) on 16 vCPUs, summing to 16 min.", "BoltzTraP2, band interpolation and Boltzmann transport, 5 runs (24 atoms): from 2 s (6 bands, 57 irreducible k-points) to 45 s (7 bands, 2,858 irreducible k-points) on 4 vCPUs (AMD EPYC), summing to 60 s.", "Together these used 4.3 vCPU-hours."]}}